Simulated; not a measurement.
{"formula": "Ta5GaGe2", "space_group": "I4/mcm", "property": "Bader charges", "method": {"name": "r²SCAN, with Bader's analysis of the density", "program": "our DFT code", "known_error": "In our tests on over 100 crystals, our DFT code's and VASP's mean charges of an element differed by 0.01 e in the median, and by about 0.3 e at most, in perchlorates, where our DFT code's match a calculation with all the electrons."}, "notes": ["Sites are numbered by element in the order of the structure's list, and are given only where an element's atoms differ by 0.05 e or more.", "A Bader charge is not an oxidation state: in a salt it's usually smaller, and in an alloy it also counts how the atoms share the space.", "Our own script averages the atoms' charges, and gives any maximum of the density on a bond between two like atoms of a non-metal or metalloid to those atoms.", "Electrons between the atoms, as in an electride, count as an atom's unless the density has a maximum there.", "The values leave out spin–orbit coupling."], "values": {"mean_charges_e": {"Ta": 0.69, "Ga": -0.96, "Ge": -1.24}, "charges_of_unlike_sites_e": {"Ta1": 0.62, "Ta2": 0.71}, "mean_basin_volumes_Å3": {"Ta": 15.9, "Ga": 15.7, "Ge": 18.4}}, "structure": {"cell": {"a": 10.134, "c": 5.136}, "sites": [["Ta", "4b", 0, 0.5, 0.25], ["Ta", "16k", 0.0755, 0.2226, 0], ["Ga", "4a", 0, 0, 0.25], ["Ge", "8h", 0.1657, 0.6657, 0]], "relaxed_in": "r²SCAN", "starting_structure": "a guess, made by putting other elements into a structure that a learned potential had relaxed, and scaling its cell"}, "ground_state": {"method": "r²SCAN", "program": "our DFT code", "energy_above_hull_meV_per_atom": 24, "magnetic_order": "none"}, "notes_on_the_results": {"notes": ["The remaining notes are on the crystal's structure and ground state.", "The crystal lies 24 meV per atom above another structure of this formula, one built by analogy with a form of Ta₅GaB₂, in space group I4/mcm too but with its atoms arranged differently.", "Spin–orbit coupling takes the ground state's density of states at the Fermi level from 0.63 to 0.49 per eV per atom."]}, "run_times": {"this_property": ["Our DFT code, r²SCAN single point with Bader charges (16 atoms, 360 k-points): 40 s on 4 vCPUs (AMD EPYC)."]}}